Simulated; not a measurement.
{"formula": "FrAg2F7", "space_group": "C2/c", "property": "electric field gradients and quadrupole couplings", "method": {"name": "r²SCAN", "program": "dft", "known_error": "In our tests on 74 crystals, 83 quadrupole couplings of various elements lay typically 10% from the measured ones, and within 25% four times in five, though small ones can be far off."}, "notes": ["The gradients are for atoms at rest. Vzz is the tensor's principal value of largest size. A site's number counts its element's sites in the structure's order.", "We haven't compared a gradient at Fr with measurement, so the known error doesn't cover it.", "The values leave out spin–orbit coupling.", "The remaining notes are on the crystal's structure and ground state.", "Nearly all the compounds of Fr from which the hull is built are copies of like elements' compounds, so a missing competing phase is likelier than usual.", "In our tests on oxides and fluorides of Cu or Ag that is beyond divalent, the gap in r²SCAN was typically 45 to 65% narrower than HSE06's, which may itself be too wide."], "structure": {"cell": {"a": 11.492, "b": 10.871, "c": 6.751, "beta": 119.77}, "sites": [["Fr", "4e", 0, 0.1917, 0.25], ["Ag", "8f", 0.1798, 0.3952, 0.8664], ["F", "4e", 0, 0.6843, 0.25], ["F", "8f", 0.1465, 0.0369, 0.0248], ["F", "8f", 0.1254, 0.463, 0.4678], ["F", "8f", 0.235, 0.2491, 0.774]], "relaxed_in": "r²SCAN", "starting_structure": "a guess, made by putting other elements into another crystal's structure, with its cell estimated from like compounds, by learned potentials and a fit to DFT's volumes"}, "values": {"sites": {"Fr": {"Vzz_1e21_V_per_m2": -5.85, "asymmetry": 0.75}, "Ag": {"Vzz_1e21_V_per_m2": -24.4, "asymmetry": 0.05, "Vzz_axis": "at 89° to its shortest bond (to F)"}, "F1": {"Vzz_1e21_V_per_m2": 16.9, "asymmetry": 0.6}, "F2": {"Vzz_1e21_V_per_m2": 26.1, "asymmetry": 0.01}, "F3": {"Vzz_1e21_V_per_m2": 23.2, "asymmetry": 0.08}, "F4": {"Vzz_1e21_V_per_m2": 21.7, "asymmetry": 0.1}}}, "ground_state": {"method": "r²SCAN", "program": "dft", "energy_above_hull_meV_per_atom": 0, "magnetic_order": "none"}, "notes_on_the_results": {"notes": ["Among the atoms of Ag, Vzz lies along 2 different directions.", "By Löwdin's projections, Ag's d orbitals hold 9.04 electrons, and dxy + dx²−y² − (dxz + dyz)/2 − dz² is −0.83, with z along the axis of Vzz. These counts move charge from anions to cations, so they compare only between sites with like neighbours, and to about 0.03 electron. A positive imbalance makes Vzz more positive, but uneven p orbitals, which aren't counted, often outweigh it."]}, "run_times": {"this_property": ["r²SCAN single point with electric field gradients (20 atoms, 120 k-points): 27 s on 16 vCPUs (Intel Xeon).", "r²SCAN single point (20 atoms, 120 k-points): 31 s on 16 vCPUs (Intel Xeon).", "Together these used 15 vCPU-minutes."]}}